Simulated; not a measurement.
{"material": "P2₁/c Ba₂TiO₄(001) on R-3m Ba₂NF(10-14)", "family": "junctions of semiconductors and insulators", "design": {"substrate": "Ba2NF", "film": "Ba2TiO4", "fit": 1}, "method": "One abrupt interface between two stoichiometric slabs in vacuum, at 0 K, with the film strained to the substrate. Indices are on the axes of each space group's standard setting. Each crystal was relaxed beforehand in r²SCAN+rVV10 in VASP. The learned potential PET-MAD ranked its faces and endings, and with D3 chose the arrangement, and but for magnetic metals and some other magnets set the film's thinning and inner displacements and each slab's far face, which DFT holds as they are. r²SCAN+rVV10 in our DFT code (PAW, 480 eV, dipole correction) relaxed up to 6 Å on each side of the interface, and the same atoms of each slab alone, for up to three pairs of endings. The values are those of the pair with the highest work of separation less the cost of its two cuts, which is the potential's less what the bare slabs gain in DFT. Band edges are those of the unstrained bulk crystals in HSE06, plus any spin–orbit shift from r²SCAN in VASP, lined up by the atoms' potentials in each slab's middle, and followed to the interface along any field there.", "check_against_measurements": {"summary": "The valence offsets were compared with published measurements on 103 pairs, whatever face was measured, and the conduction offsets on 40, many of them derived from measured gaps. They were 0.91 and 0.93 eV off (root mean square). Half of the valence offsets were within 0.38 eV, but 19 missed by over 1 eV, and the worst by 3.9 eV. Sorted afterwards, those with a face that is said to be made neutral by a partly filled plane, or with a warning of a field, did no better than predicting no change, and those with a gap of over 6 eV were about 1.2 eV off. The work and the dipole are unchecked. About a fifth of the library was added after this comparison: most of its magnets, ordered alloys and semimetals, every crystal of over 24 atoms, and those with Pr, Nd or a noble gas.", "properties": {"valence offset": {"bar": "missed, with a mean error in a change of 0.92 eV, against a bar of 0.35 and 1.76 for predicting no change", "least_change_taken_as_resolved": "0.95 eV"}, "conduction offset": {"bar": "missed, with a mean error in a change of 0.70 eV, against a bar of 0.35 and 1.42 for predicting no change", "least_change_taken_as_resolved": "0.95 eV"}}}, "known_limit": "Our DFT code often warns that a k-mesh, which is shifted off Γ, lacks the crystal's symmetry. For 107 bulk crystals with that warning, the HSE06 gaps were within 0.1 eV of VASP's. Its effect on the slabs is untested.", "warnings": ["Only those faces of Ba₂TiO₄ that have small cells were tried, so it may have one of lower energy.", "Nothing tests how far the two crystals would react in time, or whether this interface could be grown. Other faces, endings or oxygen contents can give very different values."], "substrate": {"formula": "Ba2NF", "space_group": "R-3m", "lattice_lengths_A": [3.977, 3.977, 19.709], "face": "(10-14)", "cells_in_the_ending": 1, "outer_planes_before_relaxing": "Ba₂NF, Ba₂NF at 2.9 Å", "on_the_relaxed_bare_face": "each element's outermost atom lies at a depth of 0.0 Å for Ba, 0.2 Å for F and 0.4 Å for N", "hse06_gap_eV": 1.84, "r2scan_rvv10_gap_without_spin_orbit_coupling_eV": 1.1, "spin_orbit_coupling_included": true, "bare_ionisation_energy_eV": 2.84, "bare_electron_affinity_eV": 1.0}, "film": {"formula": "Ba2TiO4", "space_group": "P2_1/c", "lattice_lengths_A": [6.095, 7.654, 11.82], "face": "(001)", "cells_in_the_ending": 1, "outer_planes_before_relaxing": "BaO, O at 0.6 Å, BaTiO₂ at 1.3 Å, BaTiO₂ at 2.9 Å", "on_the_relaxed_bare_face": "each element's outermost atom lies at a depth of 0.0 Å for Ba, 0.4 Å for O and 1.1 Å for Ti", "note": "The lattice lengths are the unstrained crystal's, and the bare levels the strained film's.", "hse06_gap_eV": 5.76, "r2scan_rvv10_gap_without_spin_orbit_coupling_eV": 4.77, "spin_orbit_coupling_included": true, "bare_ionisation_energy_eV": 5.43, "bare_electron_affinity_eV": -0.33}, "fit": "2 cells of Ba₂TiO₄(001) on 3 of Ba₂NF(10-14), with [010] along [20-2-1], in 95.6 Å² and 208 atoms; the film is strained by +4.7% and −2.1% in the plane and −0.7% along its normal", "values": {"valence_offset_eV": -2.87, "conduction_offset_eV": 1.05, "work_of_separation_J_per_m2": 0.66, "shortest_distance_across_A": 2.66, "interface_dipole_eV": -0.28, "alignment": "straddling (type I), with the lower conduction edge in Ba₂NF and the higher valence edge in Ba₂NF"}, "standard_errors": {}, "definitions": {"valence_offset_eV": "The film's valence edge less the substrate's.", "conduction_offset_eV": "The film's conduction edge less the substrate's.", "work_of_separation_J_per_m2": "The energy to part the interface into two relaxed slabs, with the film still strained.", "shortest_distance_across_A": "The shortest distance between an atom of the substrate and one of the film.", "interface_dipole_eV": "How far joining raises the film's levels against the substrate's, from where a common vacuum level puts them."}, "search": ["the learned potential PET-MAD, with D3's dispersion, relaxed 32 placings, and has a work of separation of 0.70 J/m² for this one", "Ba₂NF ends, before relaxing and in one cell of its face, in Ba₂NF, Ba₂NF at 2.9 Å", "Ba₂TiO₄ ends, before relaxing and in one cell of its face, in BaO, O at 0.6 Å, BaTiO₂ at 1.3 Å, BaTiO₂ at 2.9 Å"], "other_endings": [], "bonding": "shortest distance across 2.66 Å (O–Ba, the film's atom first); contacts within 1.17 times their covalent radii and 0.7 Å of both atoms' shortest: O–Ba 4.2 per nm² at 2.66–3.03 Å, Ba–N 2.1 per nm² at 2.72–2.75 Å, Ti–Ba 1.0 per nm² at 3.44 Å, Ba–Ba 1.0 per nm² at 4.35 Å", "structure": {"cell_A": [[0.0, 8.015, 0.0], [-11.93, 0.0, 0.0], [0.0, 0.0, 56.0]], "symbols": "Ba N F Ba Ba N F Ba Ba N F Ba Ba N F Ba Ba N F Ba Ba N F Ba Ba N F Ba Ba N F Ba Ba N F Ba Ba N F Ba Ba N F Ba Ba N F Ba Ba N F Ba Ba N F Ba Ba N F Ba Ba N F Ba Ba N F Ba Ba N F Ba Ba N F Ba Ba N F Ba Ba N F Ba Ba N F Ba Ba N F Ba Ba N F Ba Ba O O Ti Ba O O O O Ba Ti O O Ba Ba O O Ti Ba O O O O Ba Ti O O Ba Ba O O Ti Ba O O O O Ba Ti O O Ba Ba O O Ti Ba O O O O Ba Ti O O Ba Ba O O Ti Ba O O O O Ba Ti O O Ba Ba O O Ti Ba O O O O Ba Ti O O Ba Ba O O Ti Ba O O O O Ba Ti O O Ba Ba O O Ti Ba O O O O Ba Ti O O Ba", "substrate_atoms": 96, "positions_from_the_learned_potential_A": [[-7.95, 0.51, 6.97], [-5.96, 2.2, 7.32], [-5.95, 6.34, 7.16], [-3.98, 4.15, 7.2], [-5.97, 2.36, 9.86], [-3.98, 4.27, 9.88], [-3.97, 0.23, 9.77], [-5.97, 6.12, 9.99], [-7.95, 4.28, 12.68], [-5.97, 6.17, 12.76], [-5.97, 2.16, 12.76], [-3.98, 0.04, 12.84], [-5.97, 6.25, 15.51], [-3.98, 0.12, 15.59], [-3.98, 4.13, 15.59], [-5.97, 2.01, 15.67], [-7.95, 0.21, 18.33], [-5.97, 2.1, 18.41], [-5.97, 6.1, 18.41], [-3.98, 3.98, 18.49], [-5.97, 2.18, 21.15], [-3.98, 4.07, 21.23], [-3.98, 0.06, 21.23], [-5.97, 5.96, 21.31], [-7.96, 4.1, 23.92], [-5.98, 5.94, 24.07], [-5.94, 2.0, 24.18], [-3.99, 7.9, 24.29], [-6.09, 5.96, 26.64], [-7.88, 7.95, 26.62], [-7.94, 3.8, 26.9], [-6.08, 1.76, 27.26], [-3.97, 0.51, 6.97], [-1.98, 2.2, 7.32], [-1.98, 6.34, 7.16], [-0.01, 4.15, 7.2], [-1.99, 2.36, 9.86], [-0.0, 4.27, 9.88], [-11.93, 0.23, 9.77], [-1.99, 6.12, 9.99], [-3.98, 4.28, 12.68], [-1.99, 6.17, 12.76], [-1.99, 2.16, 12.76], [-0.0, 0.04, 12.84], [-1.99, 6.25, 15.51], [-0.0, 0.12, 15.59], [-0.0, 4.13, 15.59], [-1.99, 2.01, 15.67], [-3.98, 0.21, 18.33], [-1.99, 2.1, 18.41], [-1.99, 6.1, 18.41], [-0.0, 3.98, 18.49], [-1.99, 2.18, 21.15], [-0.0, 4.07, 21.23], [-0.0, 0.06, 21.23], [-1.99, 5.96, 21.31], [-3.97, 4.11, 24.0], [-1.99, 6.0, 24.11], [-1.99, 1.95, 24.22], [-0.02, 7.9, 24.24], [-1.96, 5.93, 26.76], [-3.96, 7.76, 26.94], [-3.84, 3.74, 26.79], [-2.04, 1.65, 27.35], [-11.93, 0.51, 6.97], [-9.94, 2.2, 7.32], [-9.93, 6.34, 7.16], [-7.96, 4.15, 7.2], [-9.95, 2.36, 9.86], [-7.95, 4.27, 9.88], [-7.95, 0.23, 9.77], [-9.94, 6.12, 9.99], [-11.93, 4.28, 12.68], [-9.94, 6.17, 12.76], [-9.94, 2.16, 12.76], [-7.95, 0.04, 12.84], [-9.94, 6.25, 15.51], [-7.95, 0.12, 15.59], [-7.95, 4.13, 15.59], [-9.94, 2.01, 15.67], [-11.93, 0.21, 18.33], [-9.94, 2.1, 18.41], [-9.94, 6.1, 18.41], [-7.95, 3.98, 18.49], [-9.94, 2.18, 21.15], [-7.95, 4.07, 21.23], [-7.95, 0.06, 21.23], [-9.94, 5.96, 21.31], [-0.03, 4.1, 23.98], [-9.93, 5.95, 24.05], [-9.96, 2.0, 24.2], [-7.95, 7.97, 24.13], [-9.84, 5.96, 26.61], [-11.8, 7.73, 26.89], [-0.02, 3.73, 26.72], [-9.97, 1.76, 27.17], [-0.5, 3.57, 49.03], [-10.88, 5.46, 48.62], [-7.88, 5.83, 48.53], [-9.32, 4.97, 47.91], [-9.18, 0.46, 47.9], [-11.75, 1.12, 48.05], [-9.01, 3.15, 48.03], [-0.43, 3.37, 46.35], [-9.48, 5.66, 46.2], [-0.29, 6.06, 46.37], [-0.13, 1.58, 46.34], [-7.59, 0.66, 45.8], [-10.63, 1.1, 45.31], [-8.88, 3.26, 45.04], [-9.1, 7.24, 43.98], [-7.33, 5.13, 43.89], [-10.43, 4.63, 43.35], [-11.93, 5.46, 42.76], [-11.73, 1.91, 42.7], [-8.41, 1.75, 42.69], [-11.66, 7.26, 42.63], [-8.98, 7.2, 41.18], [-0.31, 4.7, 41.12], [-8.92, 4.54, 41.11], [-8.72, 0.98, 41.05], [-10.22, 1.81, 40.47], [-7.35, 1.33, 39.92], [-11.55, 7.23, 39.84], [-11.77, 3.22, 38.77], [-10.01, 5.33, 38.69], [-7.15, 5.84, 38.15], [-8.64, 5.0, 37.56], [-8.45, 0.54, 37.5], [-11.09, 0.69, 37.49], [-8.37, 3.2, 37.43], [-11.66, 3.25, 35.98], [-8.95, 5.76, 35.92], [-11.59, 5.91, 35.91], [-11.4, 1.46, 35.85], [-6.94, 0.63, 35.27], [-10.03, 1.12, 34.71], [-8.26, 3.23, 34.64], [-8.5, 7.24, 33.57], [-6.83, 5.02, 33.23], [-9.83, 4.53, 32.88], [-11.3, 5.48, 32.34], [-11.01, 1.95, 32.22], [-7.99, 1.6, 32.18], [-11.06, 7.27, 32.43], [-8.47, 7.05, 30.68], [-11.58, 4.98, 30.63], [-8.21, 4.46, 30.76], [-8.09, 0.81, 30.51], [-9.5, 1.67, 29.77], [-6.47, 1.25, 29.82], [-11.2, 7.37, 29.59], [-6.46, 3.57, 49.03], [-4.92, 5.46, 48.62], [-1.92, 5.83, 48.53], [-3.36, 4.97, 47.91], [-3.21, 0.46, 47.9], [-5.79, 1.12, 48.05], [-3.04, 3.15, 48.03], [-6.39, 3.37, 46.35], [-3.51, 5.66, 46.2], [-6.26, 6.06, 46.37], [-6.1, 1.58, 46.34], [-1.62, 0.66, 45.8], [-4.66, 1.1, 45.31], [-2.92, 3.26, 45.04], [-3.13, 7.24, 43.98], [-1.37, 5.13, 43.89], [-4.47, 4.63, 43.35], [-5.96, 5.46, 42.76], [-5.77, 1.91, 42.7], [-2.44, 1.75, 42.69], [-5.7, 7.26, 42.63], [-3.02, 7.2, 41.18], [-6.27, 4.7, 41.12], [-2.95, 4.54, 41.11], [-2.76, 0.98, 41.05], [-4.26, 1.81, 40.47], [-1.39, 1.33, 39.92], [-5.59, 7.23, 39.84], [-5.81, 3.22, 38.77], [-4.04, 5.33, 38.69], [-1.18, 5.84, 38.15], [-2.67, 5.0, 37.56], [-2.48, 0.54, 37.5], [-5.12, 0.69, 37.49], [-2.4, 3.2, 37.43], [-5.69, 3.25, 35.98], [-2.99, 5.76, 35.92], [-5.63, 5.91, 35.91], [-5.44, 1.46, 35.85], [-0.97, 0.63, 35.27], [-4.07, 1.12, 34.71], [-2.3, 3.23, 34.64], [-2.49, 7.25, 33.61], [-0.86, 5.01, 33.26], [-3.89, 4.49, 32.85], [-5.33, 5.47, 32.3], [-5.21, 1.9, 32.22], [-1.86, 1.72, 32.38], [-4.97, 7.25, 32.38], [-2.21, 7.15, 30.65], [-5.62, 5.0, 30.58], [-2.21, 4.35, 30.87], [-2.06, 0.97, 30.73], [-3.5, 1.76, 30.0], [-0.64, 1.55, 29.8], [-4.73, 7.34, 29.56]], "relaxed_positions_A": [[-7.95, 0.51, 6.97], [-5.96, 2.2, 7.32], [-5.95, 6.34, 7.16], [-3.98, 4.15, 7.2], [-5.97, 2.36, 9.86], [-3.98, 4.27, 9.88], [-3.97, 0.23, 9.77], [-5.97, 6.12, 9.99], [-7.95, 4.28, 12.68], [-5.97, 6.17, 12.76], [-5.97, 2.16, 12.76], [-3.98, 0.04, 12.84], [-5.97, 6.25, 15.51], [-3.98, 0.12, 15.59], [-3.98, 4.13, 15.59], [-5.97, 2.01, 15.67], [-7.95, 0.21, 18.33], [-5.97, 2.1, 18.41], [-5.97, 6.1, 18.41], [-3.98, 3.98, 18.49], [-5.97, 2.18, 21.15], [-3.98, 4.07, 21.23], [-3.98, 0.06, 21.23], [-5.97, 5.96, 21.31], [-7.95, 4.1, 23.94], [-5.98, 5.98, 24.07], [-5.94, 2.05, 24.19], [-3.99, 7.95, 24.25], [-6.11, 6.04, 26.63], [-7.97, 8.05, 26.58], [-7.96, 3.84, 26.91], [-6.05, 1.83, 27.21], [-3.97, 0.51, 6.97], [-1.98, 2.2, 7.32], [-1.98, 6.34, 7.16], [-0.01, 4.15, 7.2], [-1.99, 2.36, 9.86], [-0.0, 4.27, 9.88], [-11.93, 0.23, 9.77], [-1.99, 6.12, 9.99], [-3.98, 4.28, 12.68], [-1.99, 6.17, 12.76], [-1.99, 2.16, 12.76], [0.0, 0.04, 12.84], [-1.99, 6.25, 15.51], [0.0, 0.12, 15.59], [0.0, 4.13, 15.59], [-1.99, 2.01, 15.67], [-3.98, 0.21, 18.33], [-1.99, 2.1, 18.41], [-1.99, 6.1, 18.41], [0.0, 3.98, 18.49], [-1.99, 2.18, 21.15], [0.0, 4.07, 21.23], [0.0, 0.06, 21.23], [-1.99, 5.96, 21.31], [-3.97, 4.11, 24.01], [-1.99, 6.05, 24.11], [-2.0, 1.98, 24.22], [-0.02, 7.95, 24.22], [-1.98, 5.96, 26.76], [-4.01, 7.8, 26.92], [-3.88, 3.73, 26.72], [-2.01, 1.69, 27.32], [-11.93, 0.51, 6.97], [-9.94, 2.2, 7.32], [-9.93, 6.34, 7.16], [-7.96, 4.15, 7.2], [-9.95, 2.36, 9.86], [-7.95, 4.27, 9.88], [-7.95, 0.23, 9.77], [-9.94, 6.12, 9.99], [-11.93, 4.28, 12.68], [-9.94, 6.17, 12.76], [-9.94, 2.16, 12.76], [-7.95, 0.04, 12.84], [-9.94, 6.25, 15.51], [-7.95, 0.12, 15.59], [-7.95, 4.13, 15.59], [-9.94, 2.01, 15.67], [-11.93, 0.21, 18.33], [-9.94, 2.1, 18.41], [-9.94, 6.1, 18.41], [-7.95, 3.98, 18.49], [-9.94, 2.18, 21.15], [-7.95, 4.07, 21.23], [-7.95, 0.06, 21.23], [-9.94, 5.96, 21.31], [-0.02, 4.11, 23.98], [-9.93, 5.99, 24.05], [-9.98, 2.05, 24.18], [-7.96, 8.03, 24.07], [-9.84, 6.04, 26.6], [-11.87, 7.78, 26.89], [-0.09, 3.7, 26.66], [-9.95, 1.84, 27.15], [-0.49, 3.56, 48.97], [-10.88, 5.46, 48.56], [-7.87, 5.83, 48.47], [-9.32, 4.97, 47.84], [-9.17, 0.46, 47.84], [-11.74, 1.12, 47.99], [-9.0, 3.14, 47.96], [-0.42, 3.37, 46.29], [-9.47, 5.65, 46.14], [-0.29, 6.06, 46.31], [-0.12, 1.58, 46.28], [-7.58, 0.66, 45.74], [-10.62, 1.09, 45.25], [-8.87, 3.25, 44.98], [-9.09, 7.24, 43.91], [-7.32, 5.13, 43.83], [-10.43, 4.63, 43.29], [-11.92, 5.46, 42.7], [-11.73, 1.91, 42.64], [-8.4, 1.75, 42.63], [-11.65, 7.26, 42.57], [-8.97, 7.2, 41.12], [-0.3, 4.7, 41.06], [-8.91, 4.54, 41.05], [-8.71, 0.98, 40.99], [-10.21, 1.81, 40.41], [-7.35, 1.32, 39.86], [-11.54, 7.22, 39.78], [-11.76, 3.22, 38.71], [-10.0, 5.33, 38.63], [-7.14, 5.84, 38.09], [-8.63, 4.99, 37.5], [-8.44, 0.54, 37.44], [-11.08, 0.69, 37.43], [-8.36, 3.2, 37.37], [-11.65, 3.25, 35.92], [-8.94, 5.76, 35.86], [-11.58, 5.91, 35.85], [-11.39, 1.46, 35.79], [-6.93, 0.62, 35.21], [-10.03, 1.12, 34.65], [-8.26, 3.23, 34.58], [-8.48, 7.25, 33.49], [-6.78, 5.05, 33.24], [-9.79, 4.57, 32.82], [-11.28, 5.5, 32.3], [-10.99, 1.99, 32.15], [-7.97, 1.63, 32.16], [-11.06, 7.29, 32.38], [-8.44, 7.09, 30.66], [-11.57, 4.99, 30.59], [-8.21, 4.47, 30.68], [-8.07, 0.86, 30.48], [-9.49, 1.74, 29.78], [-6.45, 1.31, 29.79], [-11.21, 7.42, 29.53], [-6.46, 3.56, 48.97], [-4.91, 5.46, 48.56], [-1.91, 5.83, 48.47], [-3.35, 4.97, 47.84], [-3.2, 0.46, 47.84], [-5.78, 1.12, 47.99], [-3.03, 3.14, 47.96], [-6.38, 3.37, 46.29], [-3.5, 5.65, 46.14], [-6.25, 6.06, 46.31], [-6.09, 1.58, 46.28], [-1.61, 0.66, 45.74], [-4.66, 1.09, 45.25], [-2.91, 3.25, 44.98], [-3.13, 7.24, 43.91], [-1.36, 5.13, 43.83], [-4.46, 4.63, 43.29], [-5.95, 5.46, 42.7], [-5.76, 1.91, 42.64], [-2.44, 1.75, 42.63], [-5.69, 7.26, 42.57], [-3.01, 7.2, 41.12], [-6.27, 4.7, 41.06], [-2.94, 4.54, 41.05], [-2.75, 0.98, 40.99], [-4.25, 1.81, 40.41], [-1.38, 1.32, 39.86], [-5.58, 7.22, 39.78], [-5.8, 3.22, 38.71], [-4.04, 5.33, 38.63], [-1.17, 5.84, 38.09], [-2.66, 4.99, 37.5], [-2.47, 0.54, 37.44], [-5.11, 0.69, 37.43], [-2.39, 3.2, 37.37], [-5.68, 3.25, 35.92], [-2.98, 5.76, 35.86], [-5.62, 5.91, 35.85], [-5.43, 1.46, 35.79], [-0.96, 0.62, 35.21], [-4.06, 1.12, 34.65], [-2.29, 3.23, 34.58], [-2.47, 7.25, 33.53], [-0.82, 5.02, 33.25], [-3.86, 4.54, 32.8], [-5.32, 5.49, 32.26], [-5.21, 1.93, 32.16], [-1.86, 1.75, 32.35], [-4.95, 7.27, 32.32], [-2.18, 7.19, 30.61], [-5.62, 5.0, 30.54], [-2.19, 4.37, 30.81], [-2.04, 1.02, 30.7], [-3.49, 1.79, 29.97], [-0.62, 1.61, 29.79], [-4.71, 7.38, 29.52]], "largest_force_eV_per_A": 0.041}, "run_times": ["structure search with the learned potential PET-MAD and D3 (208 atoms): 490 s on 16 vCPUs (AMD EPYC).", "r²SCAN+rVV10 potentials and edges of a bulk crystal in our DFT code, 2 runs (4 to 28 atoms): 5 to 15 s each on 16 vCPUs (AMD EPYC).", "HSE06 band edges of a bulk crystal in our DFT code (4 atoms): 5 s on 16 vCPUs (AMD EPYC).", "HSE06 band edges of a bulk crystal in our DFT code (28 atoms): 9 s on 60 vCPUs (AMD EPYC).", "r²SCAN+rVV10 relaxation of a slab in our DFT code, 3 runs (96 to 208 atoms): 119 to 2,336 s each on 16 vCPUs (Intel Xeon).", "r²SCAN+rVV10 single point of a slab in our DFT code, 3 runs (96 to 208 atoms): 91 to 430 s each on 16 vCPUs (Intel Xeon)."]}